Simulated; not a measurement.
{"series": "Pairs of F on a site of O with a defect on a site of La in hexagonal La2O3, at the charge +2", "what_changes": "the partner", "about": "These values are gathered from the members' own records, and the series may have further members that aren't given here. A pair of members is compared in the methods that have both. The methods disagree on it if two put it in opposite orders, each by more than any stated margin, and it's otherwise too close to tell if one is within that margin. Signs are counted likewise. A percentage is null where the mean size is within the margin. Agreement between methods doesn't show that they're right.", "quantities": [{"quantity": "the relaxation volume with the Fermi level tied to the conduction band's edge, in Å³", "methods_and_checks": ["Plane-wave PAW DFT, from supercells' stresses, with each method on its own lattice. Against measurements, and as a share of their mean size, HSE06 missed the volumes of 12 dopants in Si, Ge, GaAs and diamond by 20% on average, the pressure shifts of 16 levels in Si, Ge, GaAs and InP by 19%, and the traceless dipoles of 6 defects in Si and diamond by 26%, with every clear sign right. Most of those levels' shifts are largely the band's own. No other host was checked, and so no oxide or nitride."], "members": [{"member": "Ge on a site of La", "HSE06": 3.9, "DD-r²SCAN": 1.7, "r²SCAN": 1.9}, {"member": "Hf on a site of La", "HSE06": -3.3, "DD-r²SCAN": -5.4, "r²SCAN": -5.2}, {"member": "Si on a site of La", "HSE06": 2.2, "DD-r²SCAN": -0.2, "r²SCAN": -0.1}, {"member": "Zr on a site of La", "HSE06": 0.0, "DD-r²SCAN": -2.2, "r²SCAN": -2.0}], "agreement": {"margin": 0.7, "all methods": {"on_each_member's_sign": {"agree": 2, "disagree": 0, "too_close_to_tell": 2}, "on_each_pair's_order": {"agree": 6, "disagree": 0}}, "DD-r²SCAN against HSE06": {"on_each_member's_sign": {"agree": 2, "disagree": 0, "too_close_to_tell": 2}, "on_each_pair's_order": {"agree": 6, "disagree": 0}, "mean_difference": -2.23, "mean_absolute_difference_as_percent_of_the_mean_size": 94.7, "mean_absolute_difference_in_changes_between_members_as_percent_of_their_mean_size": 3.8}, "r²SCAN against HSE06": {"on_each_member's_sign": {"agree": 2, "disagree": 0, "too_close_to_tell": 2}, "on_each_pair's_order": {"agree": 6, "disagree": 0}, "mean_difference": -2.05, "mean_absolute_difference_as_percent_of_the_mean_size": 87.2, "mean_absolute_difference_in_changes_between_members_as_percent_of_their_mean_size": 5.0}}}]}